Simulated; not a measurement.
{"series": "Single impacts of Ar at 50 eV on Mo(110), along the normal, aimed at point 2 of an evenly scattered sequence", "what_changes": "the surface's ending or coverage, and with it the atoms at the aim", "about": "These values are gathered from the members' own records, and the series may have further members that aren't given here. A pair of members is compared in the methods that have both. The methods disagree on it if two put it in opposite orders, each by more than any stated margin, and it's otherwise too close to tell if one is within that margin. Signs are counted likewise. A percentage is null where the mean size is within the margin. Agreement between methods doesn't show that they're right.", "quantities": [{"quantity": "the share of its energy that the projectile takes away, in %", "methods_and_checks": [{"for": ["Mo(110), with half a layer of O in threefold hollows (2×1)"], "about": "Each value is from one trajectory of a neutral atom into a slab at rest, by Born–Oppenheimer dynamics in VASP in the functional that is named. It hasn't been checked against measurements. The periodic cells are small, which can change what leaves and the damage. Such cells were tested against much larger ones with Ar, on a learned potential. Where either cell lost an atom off its top, both lost as many in about 70%. The counts of broken bonds differed by 28% of their mean. Bonds are judged by distance."}, {"for": ["bare Mo(110)"], "about": "Each value is from one trajectory of a neutral atom into a slab at rest, by Born–Oppenheimer dynamics in VASP in the functional that is named. In r²SCAN this method passed our check against measured scattering and trapping of noble gases on Pt and W, which doesn't test damage or sputtering. The periodic cells are small, which can change what leaves and the damage. Such cells were tested against much larger ones with Ar, on a learned potential. Where either cell lost an atom off its top, both lost as many in about 70%. The counts of broken bonds differed by 28% of their mean. Bonds are judged by distance."}], "members": [{"member": "Mo(110), with half a layer of O in threefold hollows (2×1)", "note": "In r²SCAN: The Ar is reflected, and keeps 7.06 eV (14.1% of its energy). Nothing else leaves within 427 fs. Once relaxed, atoms of the slab that have moved by over 1 Å: 1 O (it began 1.1 Å above the host's top). The furthest move is 1.94 Å. Bonds between its remaining atoms that are broken: 1 Mo–O. New ones: 1 Mo–O (2.01 Å).", "r²SCAN": 14.1}, {"member": "bare Mo(110)", "note": "In r²SCAN: The Ar is reflected, and keeps 6.58 eV (13.2% of its energy). Nothing else leaves within 645 fs. No bond is left broken or new. Its own record lists a doubt.", "r²SCAN": 13.2}]}, {"quantity": "the projectile's greatest depth beneath the top layer of Mo atoms, in Å", "methods_and_checks": [{"for": ["Mo(110), with half a layer of O in threefold hollows (2×1)"], "about": "Each value is from one trajectory of a neutral atom into a slab at rest, by Born–Oppenheimer dynamics in VASP in the functional that is named. It hasn't been checked against measurements. That layer's height is the one above which the slab at rest has about one such atom per 30 Å²."}, {"for": ["bare Mo(110)"], "about": "Each value is from one trajectory of a neutral atom into a slab at rest, by Born–Oppenheimer dynamics in VASP in the functional that is named. In r²SCAN this method passed our check against measured scattering and trapping of noble gases on Pt and W, which doesn't test damage or sputtering. That layer's height is the one above which the slab at rest has about one such atom per 30 Å²."}], "members": [{"member": "Mo(110), with half a layer of O in threefold hollows (2×1)", "note": "Its highest Mo, which is bonded to 10 Mo and 2 O, lies 0.0 Å above that layer, and its highest atom of any kind 1.1 Å.", "r²SCAN": -1.08}, {"member": "bare Mo(110)", "note": "Its highest Mo, which is bonded to 10 Mo, lies 0.0 Å above that layer, and its highest atom of any kind 0.0 Å. Its own record lists a doubt.", "r²SCAN": 0.89}]}, {"quantity": "the greatest kinetic energy of any of the slab's atoms, in eV", "methods_and_checks": [{"for": ["Mo(110), with half a layer of O in threefold hollows (2×1)"], "about": "Each value is from one trajectory of a neutral atom into a slab at rest, by Born–Oppenheimer dynamics in VASP in the functional that is named. It hasn't been checked against measurements."}, {"for": ["bare Mo(110)"], "about": "Each value is from one trajectory of a neutral atom into a slab at rest, by Born–Oppenheimer dynamics in VASP in the functional that is named. In r²SCAN this method passed our check against measured scattering and trapping of noble gases on Pt and W, which doesn't test damage or sputtering."}], "members": [{"member": "Mo(110), with half a layer of O in threefold hollows (2×1)", "r²SCAN": 17.11}, {"member": "bare Mo(110)", "note": "Its own record lists a doubt.", "r²SCAN": 20.42}]}, {"quantity": "the potential energy at the step with the greatest force on the projectile, in eV", "methods_and_checks": ["Single points in VASP on structures from one r²SCAN trajectory for each member, counted from the slab at rest and the projectile far away. All the methods share those structures, and what an impact leaves is partly chance, so their agreement doesn't make a jump between members a trend. No such energy has been checked against a measurement."], "members": [{"member": "Mo(110), with half a layer of O in threefold hollows (2×1)", "r²SCAN": 32.42, "r²SCAN+rVV10": 32.19, "PBEsol": 30.85, "RPBE": 33.15}, {"member": "bare Mo(110)", "note": "Its own record lists a doubt.", "r²SCAN": 29.25, "r²SCAN+rVV10": 28.99, "PBEsol": 27.6, "RPBE": 30.25}], "agreement": {"margin": 0.2, "all methods": {"on_each_member's_sign": {"agree": 2, "disagree": 0}, "on_each_pair's_order": {"agree": 1, "disagree": 0}}, "r²SCAN+rVV10 against r²SCAN": {"on_each_member's_sign": {"agree": 2, "disagree": 0}, "on_each_pair's_order": {"agree": 1, "disagree": 0}, "mean_difference": -0.245, "mean_absolute_difference_as_percent_of_the_mean_size": 0.8, "mean_absolute_difference_in_changes_between_members_as_percent_of_their_mean_size": 0.9}, "PBEsol against r²SCAN": {"on_each_member's_sign": {"agree": 2, "disagree": 0}, "on_each_pair's_order": {"agree": 1, "disagree": 0}, "mean_difference": -1.61, "mean_absolute_difference_as_percent_of_the_mean_size": 5.2, "mean_absolute_difference_in_changes_between_members_as_percent_of_their_mean_size": 2.5}, "RPBE against r²SCAN": {"on_each_member's_sign": {"agree": 2, "disagree": 0}, "on_each_pair's_order": {"agree": 1, "disagree": 0}, "mean_difference": 0.865, "mean_absolute_difference_as_percent_of_the_mean_size": 2.8, "mean_absolute_difference_in_changes_between_members_as_percent_of_their_mean_size": 8.5}}}]}